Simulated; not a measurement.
{"title": "I dissolved in fcc Co, between its sites and at its vacancies", "series": ["I in elemental metals, at vacancies", "I in elemental metals, between the sites", "Light impurities in fcc Co, at vacancies", "Light impurities in fcc Co, between the sites"], "method": "Plane-wave PAW DFT in VASP 6.6.1, in a neutral periodic cell of the ideal crystal, of fixed size, with no spin–orbit coupling. The crystal is treated as wholly ferromagnetic, even above its Curie point, and RPBE leads since r²SCAN overstates such metals' magnetism. No other magnetic order was tried. The learned potentials PET-OMat-S 1.0 and PET-MAD-S 1.6 proposed structures and shaped the optimiser's steps, and give none of the values. RPBE relaxed them with quicker settings: a coarse 2×2×2 k-mesh, a smearing of 0.2 eV, a cutoff of 400 eV, and softer PAW datasets, some with fewer semicore shells. Those also gave the guest's force constants, by central differences with the host held still. Its final energies are single points at 500 eV, with the recommended or harder datasets, on a 6×6×6 mesh in the coarse mesh's density (Harris's energy), extrapolated from a smearing of 0.1 eV to none. For those each structure was given any symmetry that it had within 0.1 Å, and stretched to those datasets' lattice, which was relaxed at 800 eV. r²SCAN and PBEsol gave single points at those structures on the coarse mesh, stretched to each one's own lattice, and take RPBE's correction for the mesh and its force constants. Each relaxed its own gases and elements.", "search": "Each potential relaxed the guest from starts all over the crystal and within 2.8 Å of each vacancy, and shook the lowest forms. RPBE screened the unlike low ones by single points, and relaxed the likeliest. A lower form can be missed, and the guest meets no other defect or guest. Twenty random cases were searched again, harder and from another seed but with the same potentials. They gave no lower interstitial, and one trap that was 0.04 eV lower. ", "definitions": "A solution energy is that of putting one guest atom in the crystal, in the lowest form found, and is positive where that costs energy. It's static unless it has the zero-point energies, of the guest and the gas alone. At a vacancy the guest may take the empty site or lie beside it, and the removed atom joins the host. A binding energy is that gained when an interstitial guest meets a vacancy that is already there. A solubility is the guests per host atom in equilibrium with 1 bar of each named gas, for an ideal gas and guests that don't meet. Above about −2 it only says how far the guest's activity must fall for the solution to be dilute, and any compound that the guest forms with the host would cap it. Values at a temperature count the guest's own harmonic vibrations and its equivalent places, but not the host's vibrations, expansion, melting or changes of phase, which can be worth a decade or two. A relaxation volume is the defect's swelling of the crystal at a fixed shape: the rise in the cell's pressure times its volume, over the bulk modulus for an even scaling of the perfect crystal. A free crystal's can differ much where the crystal is anisotropic or its atoms shift under pressure, and a small one even in sign. The strain energy is roughly what the even swelling would release, and hasn't been taken off.", "known_errors": "We found no sound measurement for this sort of guest and host, so these values are unchecked. In tests, a still finer mesh moved solution and binding energies by up to 0.07 eV (6%) in eight cases, harder datasets at 600 eV by up to 0.04 eV (1%) in six, and a self-consistent density moved five solution energies by up to 0.03 eV (1%). Seventeen metals' vacancies were within 3% of a second program's. The fine mesh's own correction can be 0.6 eV (20 to 60%), so the other methods, which borrow it, aren't wholly independent. The cell's size wasn't tested. Relaxation volumes come from the coarse mesh, and were up to 12% off for five interstitials, and probably about 20% for copper's vacancy, though one doubtful test gave 50%.", "doubts": ["Some of these results are doubtful; see the notes after them."], "host": {"name": "fcc Co", "structure": "face-centred cubic", "space_group": "Fm-3m (225)", "RPBE lattice constants, Å": [3.554, 3.554, 3.554], "RPBE bulk modulus, under a uniform stretch with no relaxation, GPa": 189, "supercell": "108 sites, about 10 Å or more from their images", "moment, μB per atom": {"RPBE": 1.71, "r²SCAN": 1.88, "PBEsol": 1.6}}, "forms": {"as an interstitial": {"solution energy, eV": {"from I₂ gas": {"static": {"RPBE": 6.64, "r²SCAN": 8.11, "PBEsol": 6.18}, "with zero-point energies": {"RPBE": 6.66, "r²SCAN": 8.12, "PBEsol": 6.2}}, "from HI, leaving H₂": {"static": {"RPBE": 6.68, "r²SCAN": 8.19, "PBEsol": 6.27}, "with zero-point energies": {"RPBE": 6.7, "r²SCAN": 8.2, "PBEsol": 6.28}}}, "agreement": "RPBE, r²SCAN and PBEsol put the static solution energy from I₂ gas from 6.18 to 8.11 eV, a spread of 29% of RPBE's value.", "log₁₀ of the solubility in this form": {"under I₂": {"100 °C": {"RPBE": -93.5, "r²SCAN": -113.4, "PBEsol": -87.3}, "400 °C": {"RPBE": -53.3, "r²SCAN": -64.3, "PBEsol": -49.8}, "800 °C": {"RPBE": -34.6, "r²SCAN": -41.5, "PBEsol": -32.4}}, "under HI and H₂": {"100 °C": {"RPBE": -94.8, "r²SCAN": -115.1, "PBEsol": -89.1}, "400 °C": {"RPBE": -54.2, "r²SCAN": -65.5, "PBEsol": -51.1}, "800 °C": {"RPBE": -35.3, "r²SCAN": -42.4, "PBEsol": -33.3}}}, "RPBE's lowest form": {"form": "The guest is on a site of Co, 0.0 Å from its centre. Site with no atom of its own within 0.7 Å: Co (2.5 Å from the guest). An atom of Co (2.8 Å from the guest) lies off the sites, or shares one. An atom of Co (2.8 Å from the guest) lies off the sites, or shares one.", "guest's nearest atoms' distances, Å": {"Co": [2.63, 2.65, 2.65, 2.65, 2.65, 2.65, 2.65, 2.74, 2.74, 2.74, 2.74, 2.77, 2.77]}, "guest's Bader charge, e": -0.16, "guest's Bader volume, Å³": 18.9, "guest's moment, μB": 0.06, "change in the cell's moment, μB": -2.8, "quanta of the guest's vibrations, meV": [14, 14, 15], "relaxation volume, Å³": 29.8, "strain energy of the fixed cell, eV": 0.43, "atoms around the guest (x y z from it, Å)": "Co -1.86 0.00 -1.86; Co 1.87 0.00 -1.87; Co -1.87 0.00 1.87; Co 0.00 -1.88 -1.87; Co 0.00 1.88 -1.87; Co -1.87 -1.88 0.00; Co -1.87 1.88 0.00; Co -0.21 -1.98 1.88; Co -0.21 1.98 1.88; Co 1.88 -1.98 -0.21; Co 1.88 1.98 -0.21; Co 1.82 -1.04 1.82; Co 1.82 1.04 1.82"}, "other low forms": [{"static energy over that form, eV": {"RPBE": 0.03, "r²SCAN": 0.04, "PBEsol": 0.03}, "in RPBE": {"form": "The guest is on a site of Co, 0.09 Å from its centre. Site with no atom of its own within 0.7 Å: Co (3.6 Å from the guest). An atom of Co (2.6 Å from the guest) lies off the sites, or shares one. An atom of Co (4.7 Å from the guest) lies off the sites, or shares one.", "guest's nearest atoms' distances, Å": {"Co": [2.6, 2.61, 2.61, 2.61, 2.61, 2.66, 2.66, 2.66, 2.66, 2.79, 2.79, 2.79, 2.79]}, "guest's Bader charge, e": -0.2, "guest's Bader volume, Å³": 18.7, "guest's moment, μB": 0.05, "change in the cell's moment, μB": -3.2, "quanta of the guest's vibrations, meV": [14, 14, 17], "relaxation volume, Å³": 29.6, "strain energy of the fixed cell, eV": 0.43, "atoms around the guest (x y z from it, Å)": "Co 0.00 -2.60 0.00; Co 0.00 1.81 1.88; Co 1.88 1.81 0.00; Co -1.88 1.81 0.00; Co 0.00 1.81 -1.88; Co 1.88 -0.07 1.88; Co -1.88 -0.07 1.88; Co 1.88 -0.07 -1.88; Co -1.88 -0.07 -1.88; Co 0.00 -1.83 2.10; Co 2.10 -1.83 0.00; Co -2.10 -1.83 0.00; Co 0.00 -1.83 -2.10; Co 0.00 3.47 0.00"}}, {"static energy over that form, eV": {"RPBE": 0.09, "r²SCAN": 0.21, "PBEsol": 0.08}, "in RPBE": {"form": "The guest is on a site of Co, 0.33 Å from its centre. Site with no atom of its own within 0.7 Å: Co (2.8 Å from the guest). An atom of Co (2.3 Å from the guest) lies off the sites, or shares one. An atom of Co (3.6 Å from the guest) lies off the sites, or shares one.", "guest's nearest atoms' distances, Å": {"Co": [2.33, 2.46, 2.49, 2.49, 2.55, 2.61, 2.61, 2.72, 2.72, 2.78, 3.0, 3.0]}, "guest's Bader charge, e": -0.18, "guest's Bader volume, Å³": 18.2, "guest's moment, μB": 0.01, "change in the cell's moment, μB": -3.7, "quanta of the guest's vibrations, meV": [15, 17, 25], "relaxation volume, Å³": 29.3, "strain energy of the fixed cell, eV": 0.42, "atoms around the guest (x y z from it, Å)": "Co 2.19 -0.82 0.00; Co -1.62 1.85 0.00; Co -1.59 -0.11 -1.91; Co -1.59 -0.11 1.91; Co -1.60 -1.98 0.00; Co 0.32 1.78 -1.88; Co 0.32 1.78 1.88; Co 0.38 -1.97 -1.83; Co 0.38 -1.97 1.83; Co 2.17 1.74 0.00; Co 2.16 0.02 -2.08; Co 2.16 0.02 2.08; Co -3.27 -0.09 0.00; Co 0.32 3.47 0.00"}}]}, "at a vacancy": {"lone vacancy's formation energy, eV": {"RPBE": 1.7, "r²SCAN": 1.73, "PBEsol": 2.01}, "solution energy, with the making of the vacancy, eV": {"from I₂ gas": {"static": {"RPBE": 3.22, "r²SCAN": 3.96, "PBEsol": 2.17}, "with zero-point energies": {"RPBE": 3.23, "r²SCAN": 3.98, "PBEsol": 2.19}}, "from HI, leaving H₂": {"static": {"RPBE": 3.26, "r²SCAN": 4.04, "PBEsol": 2.26}, "with zero-point energies": {"RPBE": 3.27, "r²SCAN": 4.05, "PBEsol": 2.27}}}, "binding energy, eV": {"static": {"RPBE": 5.13, "r²SCAN": 5.88, "PBEsol": 6.02}, "with zero-point energies": {"RPBE": 5.12, "r²SCAN": 5.88, "PBEsol": 6.02}}, "agreement": "RPBE, r²SCAN and PBEsol put the static binding energy from 5.13 to 6.02 eV, a spread of 17% of RPBE's value.", "log₁₀ of the vacancies per host atom that would trap half of the guests": {"100 °C": {"RPBE": -68.0, "r²SCAN": -78.2, "PBEsol": -80.1}, "400 °C": {"RPBE": -37.1, "r²SCAN": -42.7, "PBEsol": -43.8}, "800 °C": {"RPBE": -22.7, "r²SCAN": -26.3, "PBEsol": -26.9}}, "log₁₀ of the solubility in this form, with vacancies in equilibrium": {"under I₂": {"100 °C": {"RPBE": -48.6, "r²SCAN": -58.6, "PBEsol": -34.5}, "400 °C": {"RPBE": -29.0, "r²SCAN": -34.5, "PBEsol": -21.2}, "800 °C": {"RPBE": -19.9, "r²SCAN": -23.3, "PBEsol": -14.9}}, "under HI and H₂": {"100 °C": {"RPBE": -49.8, "r²SCAN": -60.3, "PBEsol": -36.2}, "400 °C": {"RPBE": -29.9, "r²SCAN": -35.7, "PBEsol": -22.4}, "800 °C": {"RPBE": -20.6, "r²SCAN": -24.2, "PBEsol": -15.8}}}, "in RPBE": {"form": "The guest is on a site of Co, 0.0 Å from its centre.", "guest's nearest atoms' distances, Å": {"Co": [2.64, 2.64, 2.64, 2.64, 2.64, 2.64, 2.64, 2.64, 2.64, 2.64, 2.64, 2.64]}, "guest's Bader charge, e": -0.24, "guest's Bader volume, Å³": 18.8, "guest's moment, μB": 0.04, "change in the cell's moment, μB": -3.8, "quanta of the guest's vibrations, meV": [15, 15, 15], "relaxation volume, Å³": 10.0, "strain energy of the fixed cell, eV": 0.05, "atoms around the guest (x y z from it, Å)": "Co -1.87 -1.87 0.00; Co -1.87 1.87 0.00; Co 1.87 -1.87 0.00; Co 1.87 1.87 0.00; Co 0.00 -1.87 -1.87; Co 0.00 1.87 -1.87; Co -1.87 0.00 -1.87; Co 1.87 0.00 -1.87; Co 0.00 -1.87 1.87; Co 0.00 1.87 1.87; Co -1.87 0.00 1.87; Co 1.87 0.00 1.87"}}}, "notes_on_the_results": {"doubts": ["The fixed cell holds 0.43 eV of strain with the lowest interstitial, and in a larger one its energy would probably be lower by half of that or more."]}, "run_times": ["a perfect crystal, relaxed in r²SCAN in VASP, 2 runs (1 to 2 atoms): 142 to 189 s each on 32 vCPUs (AMD EPYC, Intel Xeon).", "a perfect crystal, relaxed in PBEsol in VASP, 2 runs (1 to 2 atoms): 55 to 140 s each on 32 vCPUs (AMD EPYC).", "a perfect crystal, relaxed in RPBE in VASP, 3 runs (1 to 2 atoms): 42 to 172 s each on 32 vCPUs (AMD EPYC).", "a reference gas, relaxed in r²SCAN in VASP, with its vibrations, 3 runs (2 atoms): 191 to 381 s each on 16 vCPUs (AMD EPYC, Intel Xeon).", "a reference gas, relaxed in PBEsol in VASP, with its vibrations, 3 runs (2 atoms): 65 to 195 s each on 16 vCPUs (AMD EPYC).", "a reference gas, relaxed in RPBE in VASP, with its vibrations, 3 runs (2 atoms): 65 to 102 s each on 16 vCPUs (AMD EPYC).", "single points in RPBE in VASP, with Bader charges by critic2, and RPBE's levels on the fine mesh, 9 runs (107 to 109 atoms): 2,041 to 6,032 s each on 32 vCPUs (AMD EPYC, Intel Xeon).", "a r²SCAN single point in VASP, on the coarse mesh, 9 runs (107 to 109 atoms): 3,359 to 6,050 s each on 16 vCPUs (AMD EPYC, Intel Xeon).", "a PBEsol single point in VASP, on the coarse mesh, 9 runs (107 to 109 atoms): 1,739 to 3,745 s each on 16 vCPUs (AMD EPYC, Intel Xeon).", "a search for forms and paths with the learned potential PET-OMat-S 1.0, which only proposes structures (109 atoms): 1,205 s on 8 vCPUs (AMD EPYC).", "a search for forms and paths with the learned potential PET-MAD-S 1.6, which only proposes structures (109 atoms): 1,392 s on 8 vCPUs (Intel Xeon).", "the choice of the next runs, with any further paths from the learned potential PET-OMat-S 1.0, 11 runs: 3 to 24 s each on 4 vCPUs (AMD EPYC, Intel Xeon).", "a RPBE single point in VASP, to screen a proposed structure, 53 runs (109 atoms): 894 to 3,120 s each on 16 vCPUs (AMD EPYC, Intel Xeon).", "a RPBE relaxation in VASP, with the guest's force constants, 4 runs (108 to 109 atoms): 2,534 to 3,158 s each on 32 vCPUs (AMD EPYC).", "a RPBE search for a saddle in VASP, with the guest's force constants and a descent to its ends, 6 runs (109 atoms): 1,794 to 21,906 s each on 32 vCPUs (AMD EPYC).", "a RPBE search for a saddle in VASP, from an elastic band, with the guest's force constants and a descent to its ends (109 atoms): 26,460 s on 32 vCPUs (AMD EPYC).", "a search for single sites' forms with the learned potential PET-MAD-S 1.6, which only proposes structures (107 atoms): 238 s on 4 vCPUs (AMD EPYC).", "a search for single sites' forms with the learned potential PET-OMat-S 1.0, which only proposes structures (107 atoms): 130 s on 4 vCPUs (AMD EPYC).", "a RPBE relaxation in VASP (107 atoms): 1,380 s on 32 vCPUs (AMD EPYC).", "a search for the guest's forms at a vacancy with the learned potential PET-OMat-S 1.0, which only proposes structures (108 atoms): 125 s on 8 vCPUs (AMD EPYC).", "a search for the guest's forms at a vacancy with the learned potential PET-MAD-S 1.6, which only proposes structures (108 atoms): 393 s on 8 vCPUs (AMD EPYC)."]}